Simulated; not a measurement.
{"formula": "AgCu5F12", "space_group": "P-1", "property": "band gap", "method": {"name": "HSE06, without phonons or spin–orbit coupling", "program": "dft", "known_error": "In our tests on 44 magnetic insulators of 3d metals, HSE06 missed the measured gap, mostly an edge of absorption, by 0.7 eV on average, and was usually too wide."}, "notes": ["HSE06 can hold up moments and open a false gap in a compound of more than divalent copper that is really a metal.", "Excitations within a partly filled d shell can absorb light far below this gap.", "The remaining notes are on the crystal's structure and ground state.", "r²SCAN can choose the wrong magnetic order, or give one to a crystal that really has none."], "structure": {"cell": {"a": 4.666, "b": 4.593, "c": 10.212, "alpha": 89.31, "beta": 82.09, "gamma": 89.38}, "sites": [["Ag", "1a", 0, 0, 0], ["Cu", "1h", 0.5, 0.5, 0.5], ["Cu", "2i", 0.0032, 0.9994, 0.6602], ["Cu", "2i", 0.4917, 0.4976, 0.1773], ["F", "2i", 0.2143, 0.802, 0.5132], ["F", "2i", 0.2147, 0.8025, 0.1951], ["F", "2i", 0.2185, 0.7919, 0.8289], ["F", "2i", 0.282, 0.3014, 0.3259], ["F", "2i", 0.2882, 0.299, 0.6468], ["F", "2i", 0.3112, 0.3227, 0.9783]], "relaxed_in": "r²SCAN", "starting_structure": "a guess, made by putting other elements into another crystal's structure, and relaxing or resizing it with learned potentials"}, "values": {"band_gap_eV": 2.74, "gap_type": null, "least_direct_gap_eV": null, "sizes_of_the_largest_moments_within_atomic_spheres_μB": {"Cu": 0.82, "Ag": 0.62}}, "ground_state": {"method": "r²SCAN", "program": "dft", "energy_above_hull_meV_per_atom": 8, "band_gap_eV": 0.48, "magnetic_order": "antiferromagnetic"}, "notes_on_the_results": {"notes": ["Whether the gap is direct is left open, since the calculated cell, of 36 atoms, is nearly 6 copies of a smaller one, whose bands it folds together."]}, "run_times": {"this_property": ["HSE06 single point with band energies (36 atoms, 20 k-points, bands at 7 k-points, spin-polarised): 91 s on 32 vCPUs (AMD EPYC)."]}}